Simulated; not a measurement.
{"film": "amorphous In–Zn oxide (In:Zn = 1:1)", "defect": "one added F", "series": "Added F atoms in amorphous In–Zn oxide (In:Zn = 1:1), from site to site", "method": "Plane-wave PAW DFT in our DFT code, at the one k-point (¼, ¼, ¼) and at the film's own fixed lattice. r²SCAN found the structures, with the middle of a smooth cutoff at 330 eV in the searches and then at 540 eV. HSE06, DD-PBE0 and HISS are single points at those structures, at 510 eV. DD-PBE0 has 1/ε∞ = 0.248 of exact exchange, by the film's calculated ε∞, and HISS is a double range-separated hybrid. An even number of electrons was relaxed without spin, and then tested for a lower magnetic state in r²SCAN, but not in the hybrids. \"HSE06, relaxed\" is no single point, but has each structure converged again in HSE06. At each charge DFT relaxed starting structures about the site. Where a first round of those gave a form of the wanted sort, with an even number of electrons, a learned potential proposed more. The lowest form of that sort was taken, which needn't be the lowest in the cell. Where hops were searched, it then settled, step by step, into any lower minimum that it reaches with its charge kept, either over less than 0.2 eV or, if that minimum is no hop away, by a way no higher than its lowest hop. The film wasn't annealed about it. Only the ion F⁻ was searched, between the film's atoms or in the place of an O that it pushes out. The first starts lay within about 3.5 Å of the chosen O, and were followed wherever they relaxed to. A hop moves the defect by over 1.5 Å, or changes which anions are bonded to each other. It keeps its charge all the way, and in r²SCAN has a barrier back of at least 0.15 eV. Ways on which the charge leaves for a band weren't aimed at, and don't count. A move of under 2.5 Å counts only if the ion both loses a metal and gains one. Changing places with an O was hardly searched. A hop may only cross the void that it's in, and leaving that can take several times as much, so the lowest doesn't show how mobile it is. A hop's barrier is r²SCAN's highest saddle over the start, with no zero-point energy or correction for images. Where it has several, those within 0.1 eV of that one were tested too, and some lower ones, as where its prefactor is large. Its rate adds the waiting time over any of them that lengthens the wait by a quarter or more in some method. An untested one may still be the slowest. A rate is along that one way, and counts no time in any minimum but the start. A hop's end may fall further. A single hop may be undone, so these aren't the activation energies of diffusion. Climbing-image nudged elastic bands (NEBs) ran towards the likeliest neighbouring minima. A saddle was sought at each hump, and any that converged was relaxed down both sides, until saddles, or NEBs with no hump, joined the two ends, or a few rounds had run. The lowest hops found are given, with each sort of end in turn. Rates are from harmonic transition-state theory with quantum modes and no thermal expansion, times Skodje and Truhlar's tunnelling factor for a parabolic barrier. A prefactor is one saddle's rate divided by exp(−barrier/kT), so it includes the zero-point energy, which the barrier leaves out. Every method's rate has r²SCAN's prefactor, in which any other mode within 15 cm⁻¹ of zero counts as 15. The modes are the whole cell's, at the lower cutoff. Structures and charges are r²SCAN's. A way that was still unjoined after a few rounds of NEBs was dropped, unless those put it under every joined hop, in which case more were run. In, Ga and Zn count as bonded to O, F or N within 2.65, 2.35 and 2.5 Å, and to Cl within 0.35 more. Two anions are bonded within 2.1 Å, or 2.3 with Cl. A metal's count of O leaves out an added O₂. Its bond to O is broken or made if it passes that length by 0.15 Å on both sides.", "film's_making": "The film is modelled by 7 cubic, periodic and stoichiometric cells of 162 atoms, with no surface and no hydrogen of their own. A learned potential cooled each from a melt, at 10 K/ps from 1,900 to 700 K, at no pressure. 5 more of this film's cells were dropped for beginning to crystallise. r²SCAN relaxed the cells to zero pressure, though a cube keeps a shear stress of about 1 GPa, and aged them: it put a vacancy (neutral, and +2) or a proton at each O, or a hydride beside each metal atom, relaxed, undid that and relaxed again, and kept any form that was over 0.04 eV lower with no O–O or metal–metal bond. A wider search can still find lower ones. A sputtered or ALD film isn't made so, and its structure may differ.", "known_errors": "At 14 sites of seven such defects in two compositions, r²SCAN's search was repeated with about twice the starts and paths. Two, of F and Cl in an O's place, found lower starts and hadn't ended. Of the others' 14 lowest barriers, eight stayed within 0.05 eV, and six fell, by 3 to 23%, so a lower hop is often missed. Converged again in cells four times as large, in r²SCAN at the lower cutoff, 13 barriers moved by 0.06 eV (root mean square; 4% of their mean), and one of them by about 20%. Another, which moves 26 atoms, didn't converge there. At the same structures, 94 r²SCAN barriers, none of them O₂'s, differed in VASP by 0.05 eV (root mean square; 4% of their mean), and the oxide ion's by 9%. Against the RPA at the same structures, 131 barriers of F, Cl, N₂ and the oxide ion differed by 8% in r²SCAN, 4% in HSE06, 5% in DD-PBE0 and 14% in HISS (root mean squares, over their mean of 1.3 eV). These defects' prefactors weren't tested, and nor was the harmonic approximation.", "lab_check": "We know of no measured barrier or rate that is surely this defect's, so these values are unchecked.", "cell": {"atoms": "In36 Zn36 O90", "side_Å": 12.68, "film's_density_g/cm³": 6.32}, "site": "cell 3, site 123, an O that was chosen at random, apart from its cell's others", "charges": [{"charge": "−1", "start": {"it_is": "a fluoride ion", "its_anions": [{"atom": "F", "its_metals_(and_how_many_O_each_has)": "Zn at 2.07 Å (4 O), In at 2.27 Å (5 O), Zn at 2.50 Å (4 O)", "Bader_charge_e": -0.81}]}, "search": "21 relaxations at neighbouring places, 25 NEBs and 18 saddles, some of which may be the same", "hops": [{"hop": "F moves to another place", "its_move_Å": 3.54, "its_metals": {"kept": "In", "lost": "Zn2", "gained": "InZn2"}, "saddles_on_the_way": 2, "film's_change": {"furthest_move": "F by 3.54 Å", "move_over_0.5_Å": "1 F and 1 O", "bonds_broken": "1 Zn–O"}, "saddle": {"its_unstable_mode_moves_most": "F", "its_anions": [{"atom": "F", "its_metals_(and_how_many_O_each_has)": "Zn at 1.98 Å (3 O), Zn at 2.02 Å (3 O), In at 2.44 Å (5 O)", "Bader_charge_e": -0.81}], "atoms_within_3.5_Å_of_the_moving_F_xyz": "F 0.00 0.00 0.00; Zn -0.73 1.72 -0.64; Zn -1.06 -0.99 1.41; O 2.07 1.24 0.10; O -1.08 -2.18 -0.18; In -1.28 -0.87 -1.89; O -0.15 0.92 -2.29; O 0.82 -1.37 1.90; Zn 1.81 0.73 -1.72; Zn 1.00 -2.44 0.29; O -2.51 0.66 -0.74; In 2.20 0.27 1.96; O -2.00 0.44 2.32; O -0.67 2.96 0.75", "imaginary_wavenumber_cm⁻¹": 38}, "end": {"it_is": "a fluoride ion", "its_anions": [{"atom": "F", "its_metals_(and_how_many_O_each_has)": "Zn at 1.98 Å (3 O), Zn at 2.02 Å (3 O), In at 2.34 Å (6 O), In at 2.47 Å (5 O)", "Bader_charge_e": -0.8}]}, "end_over_the_start_eV": {"r²SCAN": 1.05, "HSE06": 1.04, "DD-PBE0": 1.04, "HISS": 0.98, "HSE06, relaxed": 1.04}, "barrier_eV": {"r²SCAN": 1.3, "HSE06": 1.31, "DD-PBE0": 1.31, "HISS": 1.33, "HSE06, relaxed": 1.3}, "barrier's_range_across_methods": {"eV": 0.03, "percent_of_their_mean": 2}, "zero-point_change_eV": 0.02, "rates": {"100 °C": {"prefactor_THz": 2.1, "log10_of_the_rate_per_second": {"r²SCAN": -5.2, "HSE06": -5.4, "DD-PBE0": -5.4, "HISS": -5.6, "HSE06, relaxed": -5.3}, "range_in_decades": 0.4}, "250 °C": {"prefactor_THz": 2.3, "log10_of_the_rate_per_second": {"r²SCAN": -0.1, "HSE06": -0.3, "DD-PBE0": -0.3, "HISS": -0.4, "HSE06, relaxed": -0.2}, "range_in_decades": 0.3}, "400 °C": {"prefactor_THz": 2.4, "log10_of_the_rate_per_second": {"r²SCAN": 2.7, "HSE06": 2.6, "DD-PBE0": 2.6, "HISS": 2.5, "HSE06, relaxed": 2.6}, "range_in_decades": 0.2}}}, {"hop": "F moves to another place", "its_move_Å": 2.43, "its_metals": {"kept": "none", "lost": "InZn2", "gained": "In2Zn"}, "saddles_on_the_way": 1, "film's_change": {"furthest_move": "F by 2.43 Å", "move_over_0.5_Å": "1 F, 2 O and 1 Zn", "bonds_broken": "2 In–O and 2 Zn–O", "bonds_made": "2 In–O and 2 Zn–O"}, "saddle": {"its_unstable_mode_moves_most": "O", "its_anions": [{"atom": "F", "its_metals_(and_how_many_O_each_has)": "Zn at 2.25 Å (3 O), In at 2.28 Å (4 O), Zn at 2.35 Å (4 O), In at 2.47 Å (5 O)", "Bader_charge_e": -0.82}], "moving_O's_metals": "Zn at 1.94 Å (4 O), Zn at 1.99 Å (4 O), In at 2.03 Å (5 O)", "atoms_within_3.5_Å_of_the_moving_O_xyz": "O 0.00 0.00 0.00; Zn -0.47 -0.86 -1.68; Zn -0.67 1.78 -0.57; In 0.63 -0.66 1.82; O 0.23 1.04 -2.20; Zn 1.97 0.74 -1.47; O -0.82 -2.16 1.33; In -2.42 -0.98 1.03; F 1.53 2.42 -0.03; O -1.02 0.34 2.70; O -0.94 2.86 1.07; O -2.33 -0.39 -2.20; O 2.67 -0.03 2.11; O -1.07 -2.83 -1.65; O 2.29 -1.19 -2.29", "imaginary_wavenumber_cm⁻¹": 161}, "end": {"it_is": "a fluoride ion", "its_anions": [{"atom": "F", "its_metals_(and_how_many_O_each_has)": "Zn at 2.02 Å (3 O), In at 2.23 Å (4 O), In at 2.36 Å (5 O)", "Bader_charge_e": -0.8}]}, "end_over_the_start_eV": {"r²SCAN": 1.0, "HSE06": 0.92, "DD-PBE0": 0.92, "HISS": 0.76, "HSE06, relaxed": 0.91}, "barrier_eV": {"r²SCAN": 1.46, "HSE06": 1.41, "DD-PBE0": 1.42, "HISS": 1.43, "HSE06, relaxed": 1.41}, "barrier's_range_across_methods": {"eV": 0.05, "percent_of_their_mean": 4}, "zero-point_change_eV": -0.02, "rates": {"100 °C": {"prefactor_THz": 56.0, "log10_of_the_rate_per_second": {"r²SCAN": -6.0, "HSE06": -5.4, "DD-PBE0": -5.4, "HISS": -5.6, "HSE06, relaxed": -5.3}, "range_in_decades": 0.7}, "250 °C": {"prefactor_THz": 57.0, "log10_of_the_rate_per_second": {"r²SCAN": -0.3, "HSE06": 0.1, "DD-PBE0": 0.1, "HISS": 0.0, "HSE06, relaxed": 0.2}, "range_in_decades": 0.5}, "400 °C": {"prefactor_THz": 57.0, "log10_of_the_rate_per_second": {"r²SCAN": 2.8, "HSE06": 3.2, "DD-PBE0": 3.1, "HISS": 3.0, "HSE06, relaxed": 3.2}, "range_in_decades": 0.4}}}], "barriers_of_the_other_hops_that_were_found,_in_r²SCAN_at_the_lower_cutoff_eV": [1.5, 1.62, 1.86]}], "note_on_the_runs": "A run of rough relaxations has up to four, with the time of all and the steps of the longest.", "run_times": ["rough r²SCAN relaxations of a search, in our DFT code, 6 runs (163 atoms): 200 to 543 s each on 4 vCPUs (AMD EPYC).", "rough r²SCAN bands, with their saddles and descents, in our DFT code, 25 runs (163 atoms): 388 to 3,952 s each on 4 vCPUs (AMD EPYC, AMD EPYC 9755, Intel Xeon).", "r²SCAN saddle search and single point, in our DFT code, 2 runs (163 atoms): 285 to 293 s each on 8 vCPUs (AMD EPYC 9755, Intel Xeon).", "single points in HSE06, DD-PBE0, HISS, with the search for lower states, in our DFT code, 4 runs (163 atoms): 37 to 74 s each on one H100.", "HSE06 saddle search and single point, in our DFT code, 2 runs (163 atoms): 29 s each on one H100.", "r²SCAN relaxation and single point, in our DFT code, 2 runs (163 atoms): 185 to 217 s each on 8 vCPUs (AMD EPYC 9755, Intel Xeon).", "HSE06 relaxation and single point, in our DFT code, 2 runs (163 atoms): 21 to 30 s each on one H100.", "the whole cell's rough r²SCAN force constants, by finite differences, in our DFT code, 3 runs (163 atoms): 177 to 241 s each on one H100."]}